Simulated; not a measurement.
{"material": "amorphous Ge₁₂Sb₇Te₈₁", "family": "chalcogenide glasses", "design": {"Ge": 12, "As": 0, "Sb": 7, "Si": 0, "Ga": 0, "chalcogens": {"Te": 100}}, "nominal_atomic_percent": {"Ge": 12, "Sb": 7, "Te": 81.0}, "method": "One small cell of this glass, which a learned potential quenched from the melt. r²SCAN-D3 in the DFT code relaxed the atoms without spin, in a cell whose volume the potential had set, and HSE06 was run on the result. A gap lies between a cell's highest filled and lowest empty levels at Γ. The gap without tail states leaves about four orbitals per hundred atoms out of each band. The formation energy is from the elements' crystals, with no correction. The quench is many orders of magnitude faster than any real melt's, and the glass has no hydrogen or pores, so a deposited film may be denser or lighter. This composition may crystallise or unmix when it is really melted. In tests r²SCAN-D3 lowered the potential's resting cells by 20 to 75 meV/atom, so the potential's structures are approximate.", "check_against_measurements": "None of these values has been checked against measurements.", "atoms_in_the_cell": {"Ge": 10, "Sb": 6, "Te": 67}, "shows_crystalline_order": false, "formation_energy_ev_per_atom": 0.068, "r2scan_gap_ev": 0.206, "r2scan_gap_without_tail_states_ev": 0.963, "hse06_gap_ev": 0.271, "hse06_gap_without_tail_states_ev": 1.265, "relaxation": {"converged": true, "steps": 25, "energy_change_ev": -3.86, "largest_force_left_ev_per_angstrom": 0.066}, "structure_from_the_learned_potential": {"cubic_cell_side_angstrom": 14.346, "positions_angstrom": {"Ge": [[3.069, 10.773, 0.61], [13.17, 6.585, 7.568], [11.812, 0.964, 2.263], [1.97, 8.233, 8.609], [12.412, 2.923, 7.565], [13.427, 10.86, 9.038], [14.249, 10.21, 5.468], [9.022, 2.511, 9.481], [0.1, 2.238, 4.589], [1.864, 10.111, 7.005]], "Sb": [[6.468, 4.277, 1.333], [8.793, 4.405, 6.114], [0.679, 13.861, 0.154], [3.714, 11.317, 11.087], [6.987, 0.841, 12.288], [3.912, 6.575, 12.986]], "Te": [[4.299, 13.282, 6.889], [9.82, 3.299, 14.144], [5.201, 10.804, 13.478], [4.001, 8.596, 10.199], [12.384, 11.976, 11.191], [12.191, 11.253, 6.72], [5.564, 7.138, 6.783], [4.218, 4.432, 11.135], [6.054, 12.124, 9.647], [0.352, 7.636, 1.139], [8.096, 11.562, 11.451], [2.336, 7.214, 4.949], [2.98, 8.408, 1.744], [12.72, 3.273, 1.381], [0.409, 11.49, 3.212], [9.404, 10.132, 9.422], [7.237, 3.692, 12.766], [8.597, 12.819, 6.72], [14.291, 1.195, 8.171], [1.015, 2.715, 2.198], [1.957, 1.845, 6.356], [1.39, 12.105, 8.649], [9.218, 5.156, 9.386], [11.145, 7.166, 0.718], [7.594, 6.88, 4.869], [13.961, 8.335, 9.789], [4.263, 0.741, 13.165], [4.056, 1.65, 3.547], [12.196, 13.766, 0.167], [10.386, 11.926, 3.332], [13.856, 7.688, 4.695], [3.747, 4.708, 0.777], [9.299, 1.086, 3.109], [0.479, 3.271, 12.657], [9.206, 3.831, 3.289], [6.523, 14.095, 5.376], [1.569, 4.374, 10.255], [0.415, 0.539, 11.769], [6.243, 3.265, 6.603], [3.374, 12.542, 2.515], [4.204, 10.638, 6.033], [11.127, 5.432, 12.906], [2.068, 5.866, 7.453], [9.064, 12.339, 0.917], [0.77, 6.505, 13.032], [3.055, 0.466, 10.666], [6.017, 1.22, 1.582], [6.454, 12.333, 2.175], [10.715, 7.751, 7.195], [7.945, 10.185, 6.215], [10.432, 8.083, 11.033], [6.731, 6.724, 9.288], [12.358, 10.311, 2.265], [6.567, 1.633, 9.592], [12.37, 4.657, 9.519], [10.057, 1.7, 7.151], [4.97, 4.214, 4.26], [0.984, 11.246, 13.422], [10.484, 1.373, 11.367], [10.769, 7.519, 4.448], [12.904, 4.226, 5.367], [12.959, 0.115, 4.444], [11.256, 9.409, 13.35], [11.29, 13.85, 9.441], [7.25, 7.141, 1.147], [6.939, 7.166, 12.773], [6.946, 9.858, 3.561]]}}, "structure_relaxed_by_dft": {"cubic_cell_side_angstrom": 14.346, "positions_angstrom": {"Ge": [[3.024, 10.658, 0.555], [13.176, 6.286, 7.441], [12.519, 1.505, 2.214], [1.916, 8.474, 8.489], [12.247, 2.835, 7.808], [13.492, 10.96, 9.036], [14.248, 10.186, 5.366], [8.6, 2.57, 9.968], [0.412, 2.721, 4.959], [1.894, 10.321, 6.86]], "Sb": [[5.762, 4.311, 1.731], [8.436, 4.284, 5.755], [1.013, 14.016, 14.309], [3.595, 11.4, 11.169], [7.367, 0.321, 12.551], [3.801, 6.257, 12.592]], "Te": [[4.558, 13.135, 7.17], [9.54, 3.549, 13.833], [5.178, 10.595, 13.405], [3.84, 8.697, 10.205], [12.499, 12.032, 11.196], [12.158, 11.003, 6.753], [5.643, 6.639, 7.157], [4.143, 4.364, 10.536], [6.162, 11.861, 9.746], [14.318, 7.667, 1.222], [8.192, 11.205, 11.604], [2.766, 7.73, 4.787], [2.748, 8.114, 1.376], [13.271, 3.971, 1.738], [0.193, 11.259, 2.957], [9.582, 10.08, 9.43], [6.934, 3.169, 12.862], [8.984, 12.653, 6.631], [13.826, 0.798, 8.154], [1.524, 3.889, 2.899], [1.77, 2.158, 7.065], [1.424, 12.216, 8.618], [9.199, 5.157, 9.518], [10.419, 7.524, 0.581], [7.396, 6.813, 4.891], [13.915, 8.442, 9.654], [4.593, 0.459, 13.44], [3.571, 0.208, 3.085], [12.573, 0.039, 0.03], [10.598, 12.545, 3.159], [13.875, 7.694, 4.619], [3.443, 4.124, 0.15], [9.914, 1.497, 2.773], [0.407, 4.078, 12.783], [9.315, 4.176, 3.067], [6.744, 14.069, 5.776], [1.314, 4.429, 10.174], [0.778, 0.869, 11.782], [5.957, 2.761, 5.529], [3.52, 11.763, 3.0], [4.339, 10.465, 6.095], [11.378, 5.63, 13.145], [2.341, 6.267, 7.181], [9.149, 12.751, 0.806], [14.34, 6.932, 12.88], [3.356, 0.653, 10.745], [5.899, 0.871, 1.784], [6.802, 11.892, 2.08], [10.564, 7.004, 7.067], [7.962, 10.197, 6.123], [10.313, 7.922, 11.016], [7.017, 6.924, 9.527], [12.056, 10.431, 2.086], [6.772, 0.479, 9.784], [12.458, 4.628, 9.653], [9.857, 1.765, 7.639], [4.331, 4.593, 4.204], [0.926, 11.28, 13.405], [10.495, 1.522, 11.628], [11.031, 7.909, 4.496], [12.558, 4.087, 5.535], [13.974, 0.41, 4.08], [11.077, 9.651, 13.149], [11.082, 13.943, 9.478], [6.265, 7.162, 1.402], [6.589, 6.73, 12.983], [7.851, 9.679, 3.34]]}}, "run_times": ["a learned potential's quench at 0.5 K/ps in LAMMPS, 4 melts to a run, 4 runs (400 atoms): 3,941 to 5,256 s each on 4 vCPUs (AMD EPYC, Intel Xeon).", "a learned potential's quench of 6 small cells in LAMMPS (82 atoms): 263 s on 4 vCPUs (AMD EPYC).", "r²SCAN-D3 relaxation, 6 runs (78 to 83 atoms): 238 to 912 s each on 16 vCPUs (AMD EPYC, Intel Xeon).", "r²SCAN-D3 single point, 6 runs (78 to 83 atoms): 11 to 34 s each on 16 vCPUs (AMD EPYC, Intel Xeon).", "HSE06 single point, 6 runs (78 to 83 atoms): 42 to 105 s each on 16 vCPUs (AMD EPYC, Intel Xeon)."]}